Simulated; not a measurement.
{"formula": "RuBr4F6", "space_group": "P2_1/c", "property": "magnetic ground state among collinear orders", "method": {"name": "r²SCAN+rVV10", "program": "dft", "known_error": "On insulators without a U in our tests, it told rightly whether a magnet has a net moment or is an antiferromagnet in 124 of 135, missed measured ordered moments by 0.4 μB on average, and gave an order to 9 of 22 that really have none. Its competing phases and elements may have used any of our builds. Put on one zero, their energies agreed within 0.13 meV per atom in nine of ten, but about one magnetic run in fifty ended in another state."}, "notes": ["The moments are spins alone, and a site's is that within a sphere whose radius is about 0.4 of its atom's shortest bond. That holds only a third to three quarters of a 4d or 5d ion's spin.", "A label such as Br1 counts that element's sites, in the structure's order.", "Without a U, the gap in r²SCAN+rVV10 of a compound with moments on an open d shell can be several times too narrow."], "caution": "Some of these results are doubtful; see the notes after them.", "values": {"magnetic_order": "antiferromagnetic", "kind_of_order_is_decided_in_this_method": true, "net_moment_μB_per_formula_unit": 0.0, "site_moments_μB": {"Ru": [1.57, -1.57], "Br1": [0.15, -0.15], "Br2": [0.15, -0.15], "F1": [0.11, -0.11], "F2": [0.1, -0.1], "F3": [0.15, -0.15]}, "list_of_orders": [{"order": "spins opposed in none of the Ru–Ru pairs at 5.29 Å, half at 6.55 Å and all at 7.49 Å", "energy_meV_per_magnetic_atom": -8.6}, {"order": "the ground state's order (spins opposed in none of the Ru–Ru pairs at 5.29 Å, all at 6.55 Å and none at 7.49 Å)", "energy_meV_per_magnetic_atom": -8.5}, {"order": "spins opposed in none of the Ru–Ru pairs at 5.29 Å, half at 6.55 Å and none at 7.49 Å", "energy_meV_per_magnetic_atom": -4.5}, {"order": "spins opposed in all of the Ru–Ru pairs at 5.29 Å, half at 6.55 Å and all at 7.49 Å", "energy_meV_per_magnetic_atom": -3.7}, {"order": "parallel spins", "energy_meV_per_magnetic_atom": 0}]}, "structure": {"cell": {"a": 5.304, "b": 10.714, "c": 7.481, "beta": 87.09}, "sites": [["Ru", "2a", 0, 0, 0], ["Br", "4e", 0.236, 0.131, 0.4512], ["Br", "4e", 0.4479, 0.649, 0.8594], ["F", "4e", 0.1319, 0.576, 0.2895], ["F", "4e", 0.0957, 0.639, 0.6344], ["F", "4e", 0.3048, 0.078, 0.0374]], "relaxed_in": "r²SCAN+rVV10", "starting_structure": "a guess, made by putting other elements into another crystal's structure, and relaxing or resizing it with learned potentials"}, "ground_state": {"method": "r²SCAN+rVV10", "program": "dft", "energy_above_hull_meV_per_atom": 0}, "notes_on_the_results": {"notes": ["By their coarse meshes of k-points, the list's energies can be several meV off.", "Spins are parallel out to 5.30 Å, and opposed in all of the Ru–Ru pairs at 6.53 Å and in none at 7.48 Å. The spins form alternating (010) layers, 5.4 Å apart.", "This is the lowest state found from nine collinear starts. The list's distances and energies, per Ru, are from rougher runs with fewer k-points, on the structure relaxed from parallel spins. With the two compared states relaxed and with the full k-points, this state lies 9.7 meV per Ru below parallel spins. The order that is lowest in the list has no final run to set against this one, so the pattern of the opposed spins is in doubt. The list leaves out further states, from −0.8 up.", "The ground state leaves out spin–orbit coupling, which is strong on Ru, and can change or remove the moments, and with them the order and any gap."]}}